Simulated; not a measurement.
{"series": "Thermal ALD on TiSi(210) with SiH4 and then H2", "what_changes": "the metal's precursor", "about": "These values are gathered from the members' own records, and the series may have further members that aren't given here. A pair of members is compared in the methods that have both. The methods disagree on it if two put it in opposite orders, each by more than any stated margin, and it's otherwise too close to tell if one is within that margin. Signs are counted likewise. A percentage is null where the mean size is within the margin. Agreement between methods doesn't show that they're right.", "quantities": [{"quantity": "the lowest temperature at which the precursor by itself goes on depositing its metal, or a carbide, nitride, oxide or phosphide of it, in K", "methods_and_checks": ["Our own mean-field simulations of thermal ALD on one face of the film, every 25 °C from 50 to 650 °C, with rate constants from plane-wave DFT: rev-vdW-DF2's structures and vibrations, and each functional's single points. Doses are 10 Pa of the precursor for 2 s and 100 Pa of each co-reactant for 10 s. optB88-vdW is close kin to rev-vdW-DF2, and RPBE has no dispersion, which can give a molecule a false barrier to landing. The model has only the film's own surface and buries free carbon only where a quantity says so, so it can miss the decomposition that ends a real window. It assumes that by-products never return, so that an uphill cycle can run, that a dose of Si or B limits itself, and that just one layer of a compound film can react in a cycle, and mixes freely. It also assumes that H and a co-reactant's own species don't crowd the precursor's, though in DFT's layers they do. Many windows rest on that, so a note gives rev-vdW-DF2's value with shared crowding where it differs. Each cycle has its own list of steps, whose choice can change a carbon-bearing precursor's growth hundreds of times, and decide whether there is any. A full layer can jam, since a step's products need their whole size in it, which can give a false lack of growth. Growth can be very sensitive to those sizes: making one residue 7% smaller cut one cycle's a hundredfold, and giving fragments that differ only in H their own sizes, in place of one, moved some onsets by over 200 K, in several functionals alike. Growth counts as the film's where it's near its composition, the precursor doesn't go on depositing with its residues, and no one foreign solid stays favoured, with over one atom a nm² of its foreign elements on the face, through all the doses (in unlimited growth, the precursor's) of the last cycle, or of most of the last ones where they swing. One usually is after some dose, so a real film may be impure. Growth doesn't count as self-limited where a longer dose of the precursor, or of a co-reactant with Al or Zn, was found to raise the deposit steeply, to several layers. All four functionals put every checked deposition from a halide, a carbonyl or RuO4 too far uphill, by about half of its enthalpy's mean size, so a lack of growth, or etching, may be false even where they agree. This model missed our pass mark against published processes (70% of each outcome right, and temperatures within 50 K, better than guessing their median and 75% in order). So did an earlier version, whose cases guided its changes. It ran at its own doses, on flat faces, and is fitted to no case, but wasn't built blind to any. Growth counted, self-limited or not, at any temperature that the paper tried, unless one foreign solid stayed favoured. The figures are rev-vdW-DF2's. Its new cases are too few for a pass. Of 6 processes that grew the metal, it grew it in 3, but all of those are just old cases with one more dose. In 6 that grew an oxide or a nitride, it grew no metal, but nothing else either. For 7 precursors, its temperatures of decomposition were a mean 219 K from the published ones (42% of the absolute temperature; +162 K with its sign), or 120 K (23%; +40 K) if their carbon can become graphite, against 85 K for guessing their median. Many of the published ones are only upper bounds, and one is disputed. On the old cases, which are no test of the changes, it grew the metal in 19 of the 24 that did (RPBE in 4, and rev-vdW-DF2 in 2 if every adsorbate crowds every other), and wrongly in 3 of the 11 that didn't. It was off by 78 K (16%; +58 K) in 18 lowest reported temperatures of growth, against 47 K for guessing, and by 267 K (50%; +255 K) in 8 of decomposition, or 126 K (24%; +37 K) with graphite, against 86 K. Temperatures outside 50 to 650 °C count as those ends, and without graphite 9 of the 15 precursors didn't decompose below 650 °C. Most of the processes that grew the metal burn the ligands of Ru, Rh or Ir, and none confirms the model's growth from a chloride, or of a silicide or an aluminide. The model also missed our pass mark on published processes for Co, Cu, Ni, Pt, W and four nitrides, with no silicide or aluminide among them. They were listed beforehand, but the model was then changed after runs on closely related cycles, and a few weren't calculated. In rev-vdW-DF2 it grew the metal in 13 of 15 that did (7 if every adsorbate crowds every other, and 4 in RPBE), though two of those were only a Cu precursor's own decomposition. The count stayed at 13 until more of nitrogen's steps were added, which made it 14, but that came after these results had been seen, so the gain is no test. It grew the metal in just 2 of 12 more that had been set aside as poorer tests. It grew a conducting nitride in 2 of 10 that did, and only from 450 °C. Of 28 that gave an oxide, another nitride or nothing, it wrongly grew the conductor in 11 (4 with that crowding), and nothing in 14. With O₂ or O₃ as the only co-reactant, all 12 processes of Co, Cu, Ni and W really gave oxides, but it gave the metal in 7. It was off by a mean 122 K (23% of the absolute temperature; +89 K with its sign) in 11 lowest reported temperatures of growth, most of all on the nitrides, against 79 K for guessing their median. In 11 temperatures of decomposition, many only bounds and none on Cu or Ni, it was off by 264 K (51%; +264 K), or 135 K (26%; +84 K) with graphite, against 66 K. Those figures count as 650 °C the 2 that didn't grow below that, and the 7 that didn't decompose (1 with graphite)."], "members": [{"member": "Ti(C6H6)2", "note": "No temperature can be given in rev-vdW-DF2, r²SCAN+rVV10, optB88-vdW and RPBE. The precursor's carbon has no sink in the model's main runs, so any that stays shuts the face, and limits the growth by assumption. A lack of deposition by the precursor alone, or a window's upper end, is therefore no sign that it's stable. In the other limit, if its carbon can also become graphite with no barrier, which may be too easy, the precursor alone first goes on depositing at 425 °C in rev-vdW-DF2. Only bare C atoms and chains become graphite, so any other fragments can jam the face, and delay that by over 100 K."}, {"member": "Ti(CH3)2Cp2", "note": "No temperature can be given in rev-vdW-DF2, r²SCAN+rVV10 and RPBE. With shared crowding, 723 K. Any metal from the precursor by itself grows at this compound face's rates, though it would soon cover the face, so such growth may be false. The precursor's carbon has no sink in the model's main runs, so any that stays shuts the face, and limits the growth by assumption. A lack of deposition by the precursor alone, or a window's upper end, is therefore no sign that it's stable. In the other limit, if its carbon can also become graphite with no barrier, which may be too easy, the precursor alone first goes on depositing at 325 °C in rev-vdW-DF2. Only bare C atoms and chains become graphite, so any other fragments can jam the face, and delay that by over 100 K.", "optB88-vdW": 873.0}, {"member": "Ti(N(CH3)2)3Cp", "note": "No temperature can be given in rev-vdW-DF2, r²SCAN+rVV10, optB88-vdW and RPBE. The precursor's carbon has no sink in the model's main runs, so any that stays shuts the face, and limits the growth by assumption. A lack of deposition by the precursor alone, or a window's upper end, is therefore no sign that it's stable. In the other limit, if its carbon can also become graphite with no barrier, which may be too easy, the precursor alone first goes on depositing at 400 °C in rev-vdW-DF2. Only bare C atoms and chains become graphite, so any other fragments can jam the face, and delay that by over 100 K."}, {"member": "Ti(N(CH3)2)4", "note": "No temperature can be given in RPBE. With shared crowding, 498 K. Any metal from the precursor by itself grows at this compound face's rates, though it would soon cover the face, so such growth may be false. The precursor's carbon has no sink in the model's main runs, so any that stays shuts the face, and limits the growth by assumption. A lack of deposition by the precursor alone, or a window's upper end, is therefore no sign that it's stable. In the other limit, if its carbon can also become graphite with no barrier, which may be too easy, the precursor alone first goes on depositing at 200 °C in rev-vdW-DF2. Only bare C atoms and chains become graphite, so any other fragments can jam the face, and delay that by over 100 K. Near or below the simulated amounts of N*, DFT's layers rebuild the face or react, so their saturation is unsure, and a real face may go on reacting.", "rev-vdW-DF2": 548.0, "r²SCAN+rVV10": 598.0, "optB88-vdW": 548.0}, {"member": "TiBr4", "note": "None up to 923 K in rev-vdW-DF2, r²SCAN+rVV10, optB88-vdW and RPBE."}, {"member": "TiCl4", "note": "None up to 923 K in rev-vdW-DF2, r²SCAN+rVV10, optB88-vdW and RPBE."}, {"member": "TiCpCl3", "note": "No temperature can be given in rev-vdW-DF2, r²SCAN+rVV10, optB88-vdW and RPBE. With shared crowding, 848 K. The precursor's carbon has no sink in the model's main runs, so any that stays shuts the face, and limits the growth by assumption. A lack of deposition by the precursor alone, or a window's upper end, is therefore no sign that it's stable. In the other limit, if its carbon can also become graphite with no barrier, which may be too easy, the precursor alone first goes on depositing at 350 °C in rev-vdW-DF2. Only bare C atoms and chains become graphite, so any other fragments can jam the face, and delay that by over 100 K."}, {"member": "TiI4", "note": "None up to 923 K in rev-vdW-DF2, r²SCAN+rVV10, optB88-vdW and RPBE."}]}, {"quantity": "the lowest temperature at which one dose of the precursor by itself leaves a C atom a nm² in broken ligands, in K", "methods_and_checks": ["Our own mean-field simulations of thermal ALD on one face of the film, every 25 °C from 50 to 650 °C, with rate constants from plane-wave DFT: rev-vdW-DF2's structures and vibrations, and each functional's single points. Doses are 10 Pa of the precursor for 2 s and 100 Pa of each co-reactant for 10 s. optB88-vdW is close kin to rev-vdW-DF2, and RPBE has no dispersion, which can give a molecule a false barrier to landing. The model has only the film's own surface and buries free carbon only where a quantity says so, so it can miss the decomposition that ends a real window. It assumes that by-products never return, so that an uphill cycle can run, that a dose of Si or B limits itself, and that just one layer of a compound film can react in a cycle, and mixes freely. It also assumes that H and a co-reactant's own species don't crowd the precursor's, though in DFT's layers they do. Many windows rest on that, so a note gives rev-vdW-DF2's value with shared crowding where it differs. Each cycle has its own list of steps, whose choice can change a carbon-bearing precursor's growth hundreds of times, and decide whether there is any. A full layer can jam, since a step's products need their whole size in it, which can give a false lack of growth. Growth can be very sensitive to those sizes: making one residue 7% smaller cut one cycle's a hundredfold, and giving fragments that differ only in H their own sizes, in place of one, moved some onsets by over 200 K, in several functionals alike. Growth counts as the film's where it's near its composition, the precursor doesn't go on depositing with its residues, and no one foreign solid stays favoured, with over one atom a nm² of its foreign elements on the face, through all the doses (in unlimited growth, the precursor's) of the last cycle, or of most of the last ones where they swing. One usually is after some dose, so a real film may be impure. Growth doesn't count as self-limited where a longer dose of the precursor, or of a co-reactant with Al or Zn, was found to raise the deposit steeply, to several layers. All four functionals put every checked deposition from a halide, a carbonyl or RuO4 too far uphill, by about half of its enthalpy's mean size, so a lack of growth, or etching, may be false even where they agree. This model missed our pass mark against published processes (70% of each outcome right, and temperatures within 50 K, better than guessing their median and 75% in order). So did an earlier version, whose cases guided its changes. It ran at its own doses, on flat faces, and is fitted to no case, but wasn't built blind to any. Growth counted, self-limited or not, at any temperature that the paper tried, unless one foreign solid stayed favoured. The figures are rev-vdW-DF2's. Its new cases are too few for a pass. Of 6 processes that grew the metal, it grew it in 3, but all of those are just old cases with one more dose. In 6 that grew an oxide or a nitride, it grew no metal, but nothing else either. For 7 precursors, its temperatures of decomposition were a mean 219 K from the published ones (42% of the absolute temperature; +162 K with its sign), or 120 K (23%; +40 K) if their carbon can become graphite, against 85 K for guessing their median. Many of the published ones are only upper bounds, and one is disputed. On the old cases, which are no test of the changes, it grew the metal in 19 of the 24 that did (RPBE in 4, and rev-vdW-DF2 in 2 if every adsorbate crowds every other), and wrongly in 3 of the 11 that didn't. It was off by 78 K (16%; +58 K) in 18 lowest reported temperatures of growth, against 47 K for guessing, and by 267 K (50%; +255 K) in 8 of decomposition, or 126 K (24%; +37 K) with graphite, against 86 K. Temperatures outside 50 to 650 °C count as those ends, and without graphite 9 of the 15 precursors didn't decompose below 650 °C. Most of the processes that grew the metal burn the ligands of Ru, Rh or Ir, and none confirms the model's growth from a chloride, or of a silicide or an aluminide. The model also missed our pass mark on published processes for Co, Cu, Ni, Pt, W and four nitrides, with no silicide or aluminide among them. They were listed beforehand, but the model was then changed after runs on closely related cycles, and a few weren't calculated. In rev-vdW-DF2 it grew the metal in 13 of 15 that did (7 if every adsorbate crowds every other, and 4 in RPBE), though two of those were only a Cu precursor's own decomposition. The count stayed at 13 until more of nitrogen's steps were added, which made it 14, but that came after these results had been seen, so the gain is no test. It grew the metal in just 2 of 12 more that had been set aside as poorer tests. It grew a conducting nitride in 2 of 10 that did, and only from 450 °C. Of 28 that gave an oxide, another nitride or nothing, it wrongly grew the conductor in 11 (4 with that crowding), and nothing in 14. With O₂ or O₃ as the only co-reactant, all 12 processes of Co, Cu, Ni and W really gave oxides, but it gave the metal in 7. It was off by a mean 122 K (23% of the absolute temperature; +89 K with its sign) in 11 lowest reported temperatures of growth, most of all on the nitrides, against 79 K for guessing their median. In 11 temperatures of decomposition, many only bounds and none on Cu or Ni, it was off by 264 K (51%; +264 K), or 135 K (26%; +84 K) with graphite, against 66 K. Those figures count as 650 °C the 2 that didn't grow below that, and the 7 that didn't decompose (1 with graphite)."], "members": [{"member": "Ti(C6H6)2", "note": "None up to 923 K in RPBE. Perhaps lower in rev-vdW-DF2, r²SCAN+rVV10 and optB88-vdW. The precursor's carbon has no sink in the model's main runs, so any that stays shuts the face, and limits the growth by assumption. A lack of deposition by the precursor alone, or a window's upper end, is therefore no sign that it's stable. In the other limit, if its carbon can also become graphite with no barrier, which may be too easy, the precursor alone first goes on depositing at 425 °C in rev-vdW-DF2. Only bare C atoms and chains become graphite, so any other fragments can jam the face, and delay that by over 100 K.", "rev-vdW-DF2": 323.0, "r²SCAN+rVV10": 323.0, "optB88-vdW": 323.0}, {"member": "Ti(CH3)2Cp2", "note": "None up to 923 K in RPBE. Perhaps lower in rev-vdW-DF2. With shared crowding, 373 K. Any metal from the precursor by itself grows at this compound face's rates, though it would soon cover the face, so such growth may be false. The precursor's carbon has no sink in the model's main runs, so any that stays shuts the face, and limits the growth by assumption. A lack of deposition by the precursor alone, or a window's upper end, is therefore no sign that it's stable. In the other limit, if its carbon can also become graphite with no barrier, which may be too easy, the precursor alone first goes on depositing at 325 °C in rev-vdW-DF2. Only bare C atoms and chains become graphite, so any other fragments can jam the face, and delay that by over 100 K.", "rev-vdW-DF2": 323.0, "r²SCAN+rVV10": 373.0, "optB88-vdW": 348.0}, {"member": "Ti(N(CH3)2)3Cp", "note": "None up to 923 K in RPBE. Perhaps lower in rev-vdW-DF2, r²SCAN+rVV10 and optB88-vdW. The precursor's carbon has no sink in the model's main runs, so any that stays shuts the face, and limits the growth by assumption. A lack of deposition by the precursor alone, or a window's upper end, is therefore no sign that it's stable. In the other limit, if its carbon can also become graphite with no barrier, which may be too easy, the precursor alone first goes on depositing at 400 °C in rev-vdW-DF2. Only bare C atoms and chains become graphite, so any other fragments can jam the face, and delay that by over 100 K.", "rev-vdW-DF2": 323.0, "r²SCAN+rVV10": 323.0, "optB88-vdW": 323.0}, {"member": "Ti(N(CH3)2)4", "note": "None up to 923 K in RPBE. Perhaps lower in rev-vdW-DF2 and optB88-vdW. With shared crowding, 398 K. Any metal from the precursor by itself grows at this compound face's rates, though it would soon cover the face, so such growth may be false. The precursor's carbon has no sink in the model's main runs, so any that stays shuts the face, and limits the growth by assumption. A lack of deposition by the precursor alone, or a window's upper end, is therefore no sign that it's stable. In the other limit, if its carbon can also become graphite with no barrier, which may be too easy, the precursor alone first goes on depositing at 200 °C in rev-vdW-DF2. Only bare C atoms and chains become graphite, so any other fragments can jam the face, and delay that by over 100 K. Near or below the simulated amounts of N*, DFT's layers rebuild the face or react, so their saturation is unsure, and a real face may go on reacting.", "rev-vdW-DF2": 323.0, "r²SCAN+rVV10": 398.0, "optB88-vdW": 323.0}, {"member": "TiCpCl3", "note": "With shared crowding, 448 K. The precursor's carbon has no sink in the model's main runs, so any that stays shuts the face, and limits the growth by assumption. A lack of deposition by the precursor alone, or a window's upper end, is therefore no sign that it's stable. In the other limit, if its carbon can also become graphite with no barrier, which may be too easy, the precursor alone first goes on depositing at 350 °C in rev-vdW-DF2. Only bare C atoms and chains become graphite, so any other fragments can jam the face, and delay that by over 100 K.", "rev-vdW-DF2": 473.0, "r²SCAN+rVV10": 448.0, "optB88-vdW": 473.0, "RPBE": 748.0}], "agreement": {"margin": 25.0, "all methods but RPBE": {"on_each_member's_sign": {"agree": 5, "disagree": 0}, "on_each_pair's_order": {"agree": 4, "disagree": 0, "too_close_to_tell": 6}}, "all methods": {"on_each_member's_sign": {"agree": 5, "disagree": 0}, "on_each_pair's_order": {"agree": 4, "disagree": 0, "too_close_to_tell": 6}}, "r²SCAN+rVV10 against rev-vdW-DF2": {"on_each_member's_sign": {"agree": 5, "disagree": 0}, "on_each_pair's_order": {"agree": 4, "disagree": 0, "too_close_to_tell": 6}, "mean_difference": 20.0, "mean_absolute_difference_as_percent_of_the_mean_size": 8.5, "mean_absolute_difference_in_changes_between_members_as_percent_of_their_mean_size": 83.3}, "optB88-vdW against rev-vdW-DF2": {"on_each_member's_sign": {"agree": 5, "disagree": 0}, "on_each_pair's_order": {"agree": 4, "disagree": 0, "too_close_to_tell": 6}, "mean_difference": 5.0, "mean_absolute_difference_as_percent_of_the_mean_size": 1.4, "mean_absolute_difference_in_changes_between_members_as_percent_of_their_mean_size": 16.7}}}, {"quantity": "the lowest temperature at which the precursor by itself goes on depositing if its carbon can also become graphite with no barrier, in K", "methods_and_checks": ["Our own mean-field simulations of thermal ALD on one face of the film, every 25 °C from 50 to 650 °C, with rate constants from plane-wave DFT: rev-vdW-DF2's structures and vibrations, and each functional's single points. Doses are 10 Pa of the precursor for 2 s and 100 Pa of each co-reactant for 10 s. optB88-vdW is close kin to rev-vdW-DF2, and RPBE has no dispersion, which can give a molecule a false barrier to landing. The model has only the film's own surface and buries free carbon only where a quantity says so, so it can miss the decomposition that ends a real window. It assumes that by-products never return, so that an uphill cycle can run, that a dose of Si or B limits itself, and that just one layer of a compound film can react in a cycle, and mixes freely. It also assumes that H and a co-reactant's own species don't crowd the precursor's, though in DFT's layers they do. Many windows rest on that, so a note gives rev-vdW-DF2's value with shared crowding where it differs. Each cycle has its own list of steps, whose choice can change a carbon-bearing precursor's growth hundreds of times, and decide whether there is any. A full layer can jam, since a step's products need their whole size in it, which can give a false lack of growth. Growth can be very sensitive to those sizes: making one residue 7% smaller cut one cycle's a hundredfold, and giving fragments that differ only in H their own sizes, in place of one, moved some onsets by over 200 K, in several functionals alike. Growth counts as the film's where it's near its composition, the precursor doesn't go on depositing with its residues, and no one foreign solid stays favoured, with over one atom a nm² of its foreign elements on the face, through all the doses (in unlimited growth, the precursor's) of the last cycle, or of most of the last ones where they swing. One usually is after some dose, so a real film may be impure. Growth doesn't count as self-limited where a longer dose of the precursor, or of a co-reactant with Al or Zn, was found to raise the deposit steeply, to several layers. All four functionals put every checked deposition from a halide, a carbonyl or RuO4 too far uphill, by about half of its enthalpy's mean size, so a lack of growth, or etching, may be false even where they agree. This model missed our pass mark against published processes (70% of each outcome right, and temperatures within 50 K, better than guessing their median and 75% in order). So did an earlier version, whose cases guided its changes. It ran at its own doses, on flat faces, and is fitted to no case, but wasn't built blind to any. Growth counted, self-limited or not, at any temperature that the paper tried, unless one foreign solid stayed favoured. The figures are rev-vdW-DF2's. Its new cases are too few for a pass. Of 6 processes that grew the metal, it grew it in 3, but all of those are just old cases with one more dose. In 6 that grew an oxide or a nitride, it grew no metal, but nothing else either. For 7 precursors, its temperatures of decomposition were a mean 219 K from the published ones (42% of the absolute temperature; +162 K with its sign), or 120 K (23%; +40 K) if their carbon can become graphite, against 85 K for guessing their median. Many of the published ones are only upper bounds, and one is disputed. On the old cases, which are no test of the changes, it grew the metal in 19 of the 24 that did (RPBE in 4, and rev-vdW-DF2 in 2 if every adsorbate crowds every other), and wrongly in 3 of the 11 that didn't. It was off by 78 K (16%; +58 K) in 18 lowest reported temperatures of growth, against 47 K for guessing, and by 267 K (50%; +255 K) in 8 of decomposition, or 126 K (24%; +37 K) with graphite, against 86 K. Temperatures outside 50 to 650 °C count as those ends, and without graphite 9 of the 15 precursors didn't decompose below 650 °C. Most of the processes that grew the metal burn the ligands of Ru, Rh or Ir, and none confirms the model's growth from a chloride, or of a silicide or an aluminide. The model also missed our pass mark on published processes for Co, Cu, Ni, Pt, W and four nitrides, with no silicide or aluminide among them. They were listed beforehand, but the model was then changed after runs on closely related cycles, and a few weren't calculated. In rev-vdW-DF2 it grew the metal in 13 of 15 that did (7 if every adsorbate crowds every other, and 4 in RPBE), though two of those were only a Cu precursor's own decomposition. The count stayed at 13 until more of nitrogen's steps were added, which made it 14, but that came after these results had been seen, so the gain is no test. It grew the metal in just 2 of 12 more that had been set aside as poorer tests. It grew a conducting nitride in 2 of 10 that did, and only from 450 °C. Of 28 that gave an oxide, another nitride or nothing, it wrongly grew the conductor in 11 (4 with that crowding), and nothing in 14. With O₂ or O₃ as the only co-reactant, all 12 processes of Co, Cu, Ni and W really gave oxides, but it gave the metal in 7. It was off by a mean 122 K (23% of the absolute temperature; +89 K with its sign) in 11 lowest reported temperatures of growth, most of all on the nitrides, against 79 K for guessing their median. In 11 temperatures of decomposition, many only bounds and none on Cu or Ni, it was off by 264 K (51%; +264 K), or 135 K (26%; +84 K) with graphite, against 66 K. Those figures count as 650 °C the 2 that didn't grow below that, and the 7 that didn't decompose (1 with graphite)."], "members": [{"member": "Ti(C6H6)2", "note": "No temperature can be given in RPBE. The precursor's carbon has no sink in the model's main runs, so any that stays shuts the face, and limits the growth by assumption. A lack of deposition by the precursor alone, or a window's upper end, is therefore no sign that it's stable. In the other limit, if its carbon can also become graphite with no barrier, which may be too easy, the precursor alone first goes on depositing at 425 °C in rev-vdW-DF2. Only bare C atoms and chains become graphite, so any other fragments can jam the face, and delay that by over 100 K.", "rev-vdW-DF2": 698.0, "r²SCAN+rVV10": 698.0, "optB88-vdW": 648.0}, {"member": "Ti(CH3)2Cp2", "note": "No temperature can be given in RPBE. Any metal from the precursor by itself grows at this compound face's rates, though it would soon cover the face, so such growth may be false. The precursor's carbon has no sink in the model's main runs, so any that stays shuts the face, and limits the growth by assumption. A lack of deposition by the precursor alone, or a window's upper end, is therefore no sign that it's stable. In the other limit, if its carbon can also become graphite with no barrier, which may be too easy, the precursor alone first goes on depositing at 325 °C in rev-vdW-DF2. Only bare C atoms and chains become graphite, so any other fragments can jam the face, and delay that by over 100 K.", "rev-vdW-DF2": 598.0, "r²SCAN+rVV10": 623.0, "optB88-vdW": 598.0}, {"member": "Ti(N(CH3)2)3Cp", "note": "No temperature can be given in RPBE. With shared crowding, 648 K. The precursor's carbon has no sink in the model's main runs, so any that stays shuts the face, and limits the growth by assumption. A lack of deposition by the precursor alone, or a window's upper end, is therefore no sign that it's stable. In the other limit, if its carbon can also become graphite with no barrier, which may be too easy, the precursor alone first goes on depositing at 400 °C in rev-vdW-DF2. Only bare C atoms and chains become graphite, so any other fragments can jam the face, and delay that by over 100 K.", "rev-vdW-DF2": 673.0, "r²SCAN+rVV10": 873.0, "optB88-vdW": 548.0}, {"member": "Ti(N(CH3)2)4", "note": "No temperature can be given in RPBE. With shared crowding, 498 K. Any metal from the precursor by itself grows at this compound face's rates, though it would soon cover the face, so such growth may be false. The precursor's carbon has no sink in the model's main runs, so any that stays shuts the face, and limits the growth by assumption. A lack of deposition by the precursor alone, or a window's upper end, is therefore no sign that it's stable. In the other limit, if its carbon can also become graphite with no barrier, which may be too easy, the precursor alone first goes on depositing at 200 °C in rev-vdW-DF2. Only bare C atoms and chains become graphite, so any other fragments can jam the face, and delay that by over 100 K. Near or below the simulated amounts of N*, DFT's layers rebuild the face or react, so their saturation is unsure, and a real face may go on reacting.", "rev-vdW-DF2": 473.0, "r²SCAN+rVV10": 523.0, "optB88-vdW": 498.0}, {"member": "TiCpCl3", "note": "The precursor's carbon has no sink in the model's main runs, so any that stays shuts the face, and limits the growth by assumption. A lack of deposition by the precursor alone, or a window's upper end, is therefore no sign that it's stable. In the other limit, if its carbon can also become graphite with no barrier, which may be too easy, the precursor alone first goes on depositing at 350 °C in rev-vdW-DF2. Only bare C atoms and chains become graphite, so any other fragments can jam the face, and delay that by over 100 K.", "rev-vdW-DF2": 623.0, "r²SCAN+rVV10": 648.0, "optB88-vdW": 623.0, "RPBE": 773.0}], "agreement": {"margin": 25.0, "all methods but RPBE": {"on_each_member's_sign": {"agree": 5, "disagree": 0}, "on_each_pair's_order": {"agree": 5, "disagree": 3, "too_close_to_tell": 2}}, "all methods": {"on_each_member's_sign": {"agree": 5, "disagree": 0}, "on_each_pair's_order": {"agree": 5, "disagree": 3, "too_close_to_tell": 2}}, "r²SCAN+rVV10 against rev-vdW-DF2": {"on_each_member's_sign": {"agree": 5, "disagree": 0}, "on_each_pair's_order": {"agree": 8, "disagree": 0, "too_close_to_tell": 2}, "mean_difference": 60.0, "mean_absolute_difference_as_percent_of_the_mean_size": 9.8, "mean_absolute_difference_in_changes_between_members_as_percent_of_their_mean_size": 81.0}, "optB88-vdW against rev-vdW-DF2": {"on_each_member's_sign": {"agree": 5, "disagree": 0}, "on_each_pair's_order": {"agree": 5, "disagree": 2, "too_close_to_tell": 3}, "mean_difference": -30.0, "mean_absolute_difference_as_percent_of_the_mean_size": 6.5, "mean_absolute_difference_in_changes_between_members_as_percent_of_their_mean_size": 66.7}}}, {"quantity": "the width of the film's window of self-limited growth up to 400 °C, in K (25 for each temperature in it)", "methods_and_checks": ["Our own mean-field simulations of thermal ALD on one face of the film, every 25 °C from 50 to 650 °C, with rate constants from plane-wave DFT: rev-vdW-DF2's structures and vibrations, and each functional's single points. Doses are 10 Pa of the precursor for 2 s and 100 Pa of each co-reactant for 10 s. optB88-vdW is close kin to rev-vdW-DF2, and RPBE has no dispersion, which can give a molecule a false barrier to landing. The model has only the film's own surface and buries free carbon only where a quantity says so, so it can miss the decomposition that ends a real window. It assumes that by-products never return, so that an uphill cycle can run, that a dose of Si or B limits itself, and that just one layer of a compound film can react in a cycle, and mixes freely. It also assumes that H and a co-reactant's own species don't crowd the precursor's, though in DFT's layers they do. Many windows rest on that, so a note gives rev-vdW-DF2's value with shared crowding where it differs. Each cycle has its own list of steps, whose choice can change a carbon-bearing precursor's growth hundreds of times, and decide whether there is any. A full layer can jam, since a step's products need their whole size in it, which can give a false lack of growth. Growth can be very sensitive to those sizes: making one residue 7% smaller cut one cycle's a hundredfold, and giving fragments that differ only in H their own sizes, in place of one, moved some onsets by over 200 K, in several functionals alike. Growth counts as the film's where it's near its composition, the precursor doesn't go on depositing with its residues, and no one foreign solid stays favoured, with over one atom a nm² of its foreign elements on the face, through all the doses (in unlimited growth, the precursor's) of the last cycle, or of most of the last ones where they swing. One usually is after some dose, so a real film may be impure. Growth doesn't count as self-limited where a longer dose of the precursor, or of a co-reactant with Al or Zn, was found to raise the deposit steeply, to several layers. All four functionals put every checked deposition from a halide, a carbonyl or RuO4 too far uphill, by about half of its enthalpy's mean size, so a lack of growth, or etching, may be false even where they agree. This model missed our pass mark against published processes (70% of each outcome right, and temperatures within 50 K, better than guessing their median and 75% in order). So did an earlier version, whose cases guided its changes. It ran at its own doses, on flat faces, and is fitted to no case, but wasn't built blind to any. Growth counted, self-limited or not, at any temperature that the paper tried, unless one foreign solid stayed favoured. The figures are rev-vdW-DF2's. Its new cases are too few for a pass. Of 6 processes that grew the metal, it grew it in 3, but all of those are just old cases with one more dose. In 6 that grew an oxide or a nitride, it grew no metal, but nothing else either. For 7 precursors, its temperatures of decomposition were a mean 219 K from the published ones (42% of the absolute temperature; +162 K with its sign), or 120 K (23%; +40 K) if their carbon can become graphite, against 85 K for guessing their median. Many of the published ones are only upper bounds, and one is disputed. On the old cases, which are no test of the changes, it grew the metal in 19 of the 24 that did (RPBE in 4, and rev-vdW-DF2 in 2 if every adsorbate crowds every other), and wrongly in 3 of the 11 that didn't. It was off by 78 K (16%; +58 K) in 18 lowest reported temperatures of growth, against 47 K for guessing, and by 267 K (50%; +255 K) in 8 of decomposition, or 126 K (24%; +37 K) with graphite, against 86 K. Temperatures outside 50 to 650 °C count as those ends, and without graphite 9 of the 15 precursors didn't decompose below 650 °C. Most of the processes that grew the metal burn the ligands of Ru, Rh or Ir, and none confirms the model's growth from a chloride, or of a silicide or an aluminide. The model also missed our pass mark on published processes for Co, Cu, Ni, Pt, W and four nitrides, with no silicide or aluminide among them. They were listed beforehand, but the model was then changed after runs on closely related cycles, and a few weren't calculated. In rev-vdW-DF2 it grew the metal in 13 of 15 that did (7 if every adsorbate crowds every other, and 4 in RPBE), though two of those were only a Cu precursor's own decomposition. The count stayed at 13 until more of nitrogen's steps were added, which made it 14, but that came after these results had been seen, so the gain is no test. It grew the metal in just 2 of 12 more that had been set aside as poorer tests. It grew a conducting nitride in 2 of 10 that did, and only from 450 °C. Of 28 that gave an oxide, another nitride or nothing, it wrongly grew the conductor in 11 (4 with that crowding), and nothing in 14. With O₂ or O₃ as the only co-reactant, all 12 processes of Co, Cu, Ni and W really gave oxides, but it gave the metal in 7. It was off by a mean 122 K (23% of the absolute temperature; +89 K with its sign) in 11 lowest reported temperatures of growth, most of all on the nitrides, against 79 K for guessing their median. In 11 temperatures of decomposition, many only bounds and none on Cu or Ni, it was off by 264 K (51%; +264 K), or 135 K (26%; +84 K) with graphite, against 66 K. Those figures count as 650 °C the 2 that didn't grow below that, and the 7 that didn't decompose (1 with graphite)."], "members": [{"member": "Ti(C6H6)2", "note": "The precursor's carbon has no sink in the model's main runs, so any that stays shuts the face, and limits the growth by assumption. A lack of deposition by the precursor alone, or a window's upper end, is therefore no sign that it's stable. In the other limit, if its carbon can also become graphite with no barrier, which may be too easy, the precursor alone first goes on depositing at 425 °C in rev-vdW-DF2. Only bare C atoms and chains become graphite, so any other fragments can jam the face, and delay that by over 100 K.", "rev-vdW-DF2": 0.0, "r²SCAN+rVV10": 0.0, "optB88-vdW": 0.0, "RPBE": 0.0}, {"member": "Ti(CH3)2Cp2", "note": "Any metal from the precursor by itself grows at this compound face's rates, though it would soon cover the face, so such growth may be false. The precursor's carbon has no sink in the model's main runs, so any that stays shuts the face, and limits the growth by assumption. A lack of deposition by the precursor alone, or a window's upper end, is therefore no sign that it's stable. In the other limit, if its carbon can also become graphite with no barrier, which may be too easy, the precursor alone first goes on depositing at 325 °C in rev-vdW-DF2. Only bare C atoms and chains become graphite, so any other fragments can jam the face, and delay that by over 100 K. At 350 to 400 °C in rev-vdW-DF2; 375 to 400 °C in r²SCAN+rVV10; 375 to 400 °C in optB88-vdW the cycles don't settle, but swing, and their mean is given. Such swings need the model's uniform layer, and may not be real.", "rev-vdW-DF2": 0.0, "r²SCAN+rVV10": 0.0, "optB88-vdW": 0.0, "RPBE": 0.0}, {"member": "Ti(N(CH3)2)3Cp", "note": "The precursor's carbon has no sink in the model's main runs, so any that stays shuts the face, and limits the growth by assumption. A lack of deposition by the precursor alone, or a window's upper end, is therefore no sign that it's stable. In the other limit, if its carbon can also become graphite with no barrier, which may be too easy, the precursor alone first goes on depositing at 400 °C in rev-vdW-DF2. Only bare C atoms and chains become graphite, so any other fragments can jam the face, and delay that by over 100 K. At 350 to 375 °C in optB88-vdW the cycles don't settle, but swing, and their mean is given. Such swings need the model's uniform layer, and may not be real.", "rev-vdW-DF2": 0.0, "r²SCAN+rVV10": 0.0, "optB88-vdW": 0.0, "RPBE": 0.0}, {"member": "Ti(N(CH3)2)4", "note": "Any metal from the precursor by itself grows at this compound face's rates, though it would soon cover the face, so such growth may be false. The precursor's carbon has no sink in the model's main runs, so any that stays shuts the face, and limits the growth by assumption. A lack of deposition by the precursor alone, or a window's upper end, is therefore no sign that it's stable. In the other limit, if its carbon can also become graphite with no barrier, which may be too easy, the precursor alone first goes on depositing at 200 °C in rev-vdW-DF2. Only bare C atoms and chains become graphite, so any other fragments can jam the face, and delay that by over 100 K. Near or below the simulated amounts of N*, DFT's layers rebuild the face or react, so their saturation is unsure, and a real face may go on reacting.", "rev-vdW-DF2": 0.0, "r²SCAN+rVV10": 0.0, "optB88-vdW": 0.0, "RPBE": 0.0}, {"member": "TiBr4", "rev-vdW-DF2": 0.0, "r²SCAN+rVV10": 0.0, "optB88-vdW": 0.0, "RPBE": 0.0}, {"member": "TiCl4", "note": "TiCl3 leaves as fast as its vapour pressure in the model allows at 200 °C in r²SCAN+rVV10. That rate is an upper bound, and the pressure can be several powers of ten off, so any etching, onset or end of growth there is unsure.", "rev-vdW-DF2": 0.0, "r²SCAN+rVV10": 0.0, "optB88-vdW": 0.0, "RPBE": 0.0}, {"member": "TiCpCl3", "note": "The precursor's carbon has no sink in the model's main runs, so any that stays shuts the face, and limits the growth by assumption. A lack of deposition by the precursor alone, or a window's upper end, is therefore no sign that it's stable. In the other limit, if its carbon can also become graphite with no barrier, which may be too easy, the precursor alone first goes on depositing at 350 °C in rev-vdW-DF2. Only bare C atoms and chains become graphite, so any other fragments can jam the face, and delay that by over 100 K. At 375 to 400 °C in rev-vdW-DF2; 400 °C in r²SCAN+rVV10; 375 to 400 °C in optB88-vdW the cycles don't settle, but swing, and their mean is given. Such swings need the model's uniform layer, and may not be real.", "rev-vdW-DF2": 0.0, "r²SCAN+rVV10": 0.0, "optB88-vdW": 0.0, "RPBE": 0.0}, {"member": "TiI4", "rev-vdW-DF2": 0.0, "r²SCAN+rVV10": 0.0, "optB88-vdW": 0.0, "RPBE": 0.0}], "agreement": {"margin": 25.0, "all methods but RPBE": {"on_each_member's_sign": {"agree": 0, "disagree": 0, "too_close_to_tell": 8}, "on_each_pair's_order": {"agree": 0, "disagree": 0, "too_close_to_tell": 28}}, "all methods": {"on_each_member's_sign": {"agree": 0, "disagree": 0, "too_close_to_tell": 8}, "on_each_pair's_order": {"agree": 0, "disagree": 0, "too_close_to_tell": 28}}, "r²SCAN+rVV10 against rev-vdW-DF2": {"on_each_member's_sign": {"agree": 0, "disagree": 0, "too_close_to_tell": 8}, "on_each_pair's_order": {"agree": 0, "disagree": 0, "too_close_to_tell": 28}, "mean_difference": 0.0, "mean_absolute_difference_as_percent_of_the_mean_size": null, "mean_absolute_difference_in_changes_between_members_as_percent_of_their_mean_size": null}, "optB88-vdW against rev-vdW-DF2": {"on_each_member's_sign": {"agree": 0, "disagree": 0, "too_close_to_tell": 8}, "on_each_pair's_order": {"agree": 0, "disagree": 0, "too_close_to_tell": 28}, "mean_difference": 0.0, "mean_absolute_difference_as_percent_of_the_mean_size": null, "mean_absolute_difference_in_changes_between_members_as_percent_of_their_mean_size": null}, "RPBE against rev-vdW-DF2": {"on_each_member's_sign": {"agree": 0, "disagree": 0, "too_close_to_tell": 8}, "on_each_pair's_order": {"agree": 0, "disagree": 0, "too_close_to_tell": 28}, "mean_difference": 0.0, "mean_absolute_difference_as_percent_of_the_mean_size": null, "mean_absolute_difference_in_changes_between_members_as_percent_of_their_mean_size": null}}}]}